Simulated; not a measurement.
{"material": "F-43m NbRuSb(100) on Cmce Ba₅Sb₄(100)", "family": "junctions of semiconductors and insulators", "design": {"substrate": "Ba5Sb4", "film": "NbRuSb", "fit": 1}, "method": "One abrupt interface between two stoichiometric slabs in vacuum, at 0 K, with the film strained to the substrate. Indices are on the axes of each space group's standard setting. Each crystal was relaxed beforehand in r²SCAN+rVV10 in VASP. The learned potential PET-MAD ranked its faces and endings, and with D3 chose the arrangement, and but for magnetic metals and some other magnets set the film's thinning and inner displacements and each slab's far face, which DFT holds as they are. r²SCAN+rVV10 in our DFT code (PAW, 480 eV, dipole correction) relaxed up to 6 Å on each side of the interface, and the same atoms of each slab alone, for up to three pairs of endings. The values are those of the pair with the highest work of separation less the cost of its two cuts, which is the potential's less what the bare slabs gain in DFT. Band edges are those of the unstrained bulk crystals in HSE06, plus any spin–orbit shift from r²SCAN in VASP, lined up by the atoms' potentials in each slab's middle, and followed to the interface along any field there.", "check_against_measurements": {"summary": "The valence offsets were compared with published measurements on 103 pairs, whatever face was measured, and the conduction offsets on 40, many of them derived from measured gaps. They were 0.91 and 0.93 eV off (root mean square). Half of the valence offsets were within 0.38 eV, but 19 missed by over 1 eV, and the worst by 3.9 eV. Sorted afterwards, those with a face that is said to be made neutral by a partly filled plane, or with a warning of a field, did no better than predicting no change, and those with a gap of over 6 eV were about 1.2 eV off. The work and the dipole are unchecked. About a fifth of the library was added after this comparison: most of its magnets, ordered alloys and semimetals, every crystal of over 24 atoms, and those with Pr, Nd or a noble gas.", "properties": {"valence offset": {"bar": "missed, with a mean error in a change of 0.92 eV, against a bar of 0.35 and 1.76 for predicting no change", "least_change_taken_as_resolved": "0.95 eV"}, "conduction offset": {"bar": "missed, with a mean error in a change of 0.70 eV, against a bar of 0.35 and 1.42 for predicting no change", "least_change_taken_as_resolved": "0.95 eV"}}}, "known_limit": "Our DFT code often warns that a k-mesh, which is shifted off Γ, lacks the crystal's symmetry. For 107 bulk crystals with that warning, the HSE06 gaps were within 0.1 eV of VASP's. Its effect on the slabs is untested.", "warnings": ["Nothing tests how far the two crystals would react in time, or whether this interface could be grown. Other faces, endings or oxygen contents can give very different values."], "caution": "Some of these results are doubtful; see the notes after them.", "substrate": {"formula": "Ba5Sb4", "space_group": "Cmce", "lattice_lengths_A": [17.812, 9.064, 9.107], "face": "(100)", "cells_in_the_ending": 1, "outer_planes_before_relaxing": "Sb₂, Ba₄ at 0.9 Å", "on_the_relaxed_bare_face": "each element's outermost atom lies at a depth of 0.0 Å for Sb and 0.8 Å for Ba", "hse06_gap_eV": 0.71, "r2scan_rvv10_gap_without_spin_orbit_coupling_eV": 0.46, "spin_orbit_coupling_included": true, "bare_ionisation_energy_eV": 4.51, "bare_electron_affinity_eV": 3.79}, "film": {"formula": "NbRuSb", "space_group": "F-43m", "lattice_lengths_A": [6.15, 6.15, 6.15], "face": "(100)", "cells_in_the_ending": 2, "outer_planes_before_relaxing": "Ru, Nb₂Sb₂ at 1.5 Å", "on_the_relaxed_bare_face": "each element's outermost atom lies at a depth of 0.0 Å for Ru, 0.9 Å for Sb and 1.2 Å for Nb", "note": "The lattice lengths are the unstrained crystal's, and the bare levels the strained film's.", "hse06_gap_eV": 0.99, "r2scan_rvv10_gap_without_spin_orbit_coupling_eV": 0.56, "spin_orbit_coupling_included": true, "bare_ionisation_energy_eV": 4.69, "bare_electron_affinity_eV": 3.69}, "fit": "4 cells of NbRuSb(100) on 1 of Ba₅Sb₄(100), with [01-1] along [010], in 82.5 Å² and 150 atoms; the film is strained by +4.7% and +4.2% in the plane and −3.2% along its normal", "values": {"valence_offset_eV": -0.18, "conduction_offset_eV": 0.1, "work_of_separation_J_per_m2": 1.6, "shortest_distance_across_A": 2.76, "interface_dipole_eV": 0.0, "alignment": "between types I and II, as the two conduction edges are nearly level"}, "standard_errors": {}, "definitions": {"valence_offset_eV": "The film's valence edge less the substrate's.", "conduction_offset_eV": "The film's conduction edge less the substrate's.", "work_of_separation_J_per_m2": "The energy to part the interface into two relaxed slabs, with the film still strained.", "shortest_distance_across_A": "The shortest distance between an atom of the substrate and one of the film.", "interface_dipole_eV": "How far joining raises the film's levels against the substrate's, from where a common vacuum level puts them."}, "search": ["the learned potential PET-MAD, with D3's dispersion, relaxed 32 placings, and has a work of separation of 1.54 J/m² for this one", "Ba₅Sb₄ ends, before relaxing and in one cell of its face, in Sb₂, Ba₄ at 0.9 Å", "NbRuSb(100) is made neutral by a partly filled outer plane, and ends, before relaxing and in 2 cells of its face, in Ru, Nb₂Sb₂ at 1.5 Å"], "other_endings": [], "bonding": "shortest distance across 2.76 Å (Ru–Sb, the film's atom first); contacts within 1.17 times their covalent radii and 0.7 Å of both atoms' shortest: Ru–Sb 2.4 per nm² at 2.76 Å, Nb–Sb 2.4 per nm² at 2.84 Å, Ru–Ba 2.4 per nm² at 3.15–3.16 Å, Sb–Ba 4.8 per nm² at 3.44–3.70 Å, Nb–Ba 2.4 per nm² at 4.11–4.12 Å", "structure": {"cell_A": [[9.064, 0.0, 0.0], [0.0, 9.107, 0.0], [0.0, 0.0, 64.0]], "symbols": "Sb Sb Ba Ba Ba Ba Ba Ba Sb Sb Sb Sb Ba Ba Ba Ba Sb Sb Sb Sb Ba Ba Ba Ba Ba Ba Sb Sb Sb Sb Ba Ba Ba Ba Sb Sb Sb Sb Ba Ba Ba Ba Ba Ba Sb Sb Sb Sb Ba Ba Ba Ba Sb Sb Ru Nb Sb Nb Sb Ru Ru Nb Sb Nb Sb Ru Ru Nb Sb Nb Sb Ru Ru Nb Sb Nb Sb Ru Ru Nb Sb Nb Sb Ru Ru Nb Sb Nb Sb Ru Ru Nb Sb Nb Sb Ru Ru Nb Sb Nb Sb Ru Ru Nb Sb Nb Sb Ru Ru Nb Sb Nb Sb Ru Ru Nb Sb Nb Sb Ru Ru Nb Sb Nb Sb Ru Ru Nb Sb Nb Sb Ru Ru Nb Sb Nb Sb Ru Ru Nb Sb Nb Sb Ru Ru Nb Sb Nb Sb Ru", "substrate_atoms": 54, "positions_from_the_learned_potential_A": [[4.53, 4.55, 7.37], [9.06, 9.11, 7.36], [2.86, 1.69, 8.25], [7.39, 2.87, 8.26], [6.2, 7.42, 8.26], [1.68, 6.25, 8.26], [4.53, 4.55, 10.85], [9.06, 9.11, 10.85], [5.55, 1.02, 10.76], [3.52, 8.08, 10.76], [8.05, 5.58, 10.76], [1.02, 3.53, 10.76], [6.07, 7.6, 13.4], [1.54, 6.06, 13.4], [2.99, 1.51, 13.4], [7.52, 3.04, 13.4], [4.53, 4.55, 14.33], [9.06, 0.0, 14.33], [0.0, 4.55, 16.16], [4.53, 0.0, 16.16], [7.52, 1.51, 17.1], [2.99, 3.04, 17.1], [1.54, 7.6, 17.1], [6.07, 6.06, 17.1], [0.0, 4.55, 19.7], [4.53, 0.0, 19.7], [1.02, 1.03, 19.7], [8.04, 8.08, 19.7], [3.51, 5.58, 19.7], [5.56, 3.52, 19.7], [1.54, 7.6, 22.3], [6.07, 6.06, 22.3], [7.52, 1.51, 22.3], [2.99, 3.04, 22.3], [9.06, 4.55, 23.24], [4.53, 0.0, 23.24], [4.53, 4.55, 25.07], [0.0, 0.0, 25.07], [2.99, 1.51, 26.01], [7.52, 3.04, 26.01], [6.07, 7.6, 26.01], [1.54, 6.06, 26.01], [4.53, 4.5, 28.52], [9.06, 0.04, 28.52], [5.56, 1.02, 28.64], [3.5, 8.08, 28.63], [8.03, 5.58, 28.63], [1.03, 3.53, 28.64], [6.09, 7.47, 31.07], [1.57, 6.19, 31.07], [3.09, 1.48, 31.34], [7.62, 3.07, 31.33], [4.57, 4.52, 31.9], [0.03, 0.03, 31.9], [2.48, 0.03, 56.64], [2.48, 2.09, 55.4], [4.97, 0.03, 55.67], [7.01, 2.51, 55.4], [9.06, 0.03, 55.67], [4.75, 2.3, 54.03], [4.74, 6.86, 54.03], [0.19, 0.02, 52.58], [7.01, 2.31, 52.52], [4.76, 0.02, 52.58], [2.48, 2.29, 52.52], [2.48, 0.02, 51.08], [7.01, 0.02, 51.08], [2.48, 2.3, 49.59], [4.74, 0.02, 49.58], [2.48, 6.85, 49.59], [4.74, 4.58, 49.58], [4.74, 2.3, 48.1], [4.74, 6.85, 48.1], [0.21, 0.02, 46.61], [2.48, 6.85, 46.61], [4.74, 0.02, 46.61], [2.48, 2.3, 46.61], [2.48, 0.02, 45.13], [7.01, 0.02, 45.13], [7.01, 6.85, 43.64], [4.74, 0.02, 43.64], [7.01, 2.3, 43.64], [4.74, 4.58, 43.64], [4.74, 2.3, 42.15], [4.74, 6.85, 42.15], [0.21, 0.02, 40.66], [2.48, 6.85, 40.66], [4.74, 0.02, 40.66], [2.48, 2.3, 40.66], [2.48, 0.02, 39.18], [7.01, 0.02, 39.18], [7.01, 6.85, 37.67], [4.75, 0.02, 37.72], [7.0, 2.32, 37.69], [4.74, 4.58, 37.7], [4.7, 2.3, 36.23], [4.72, 6.85, 36.21], [4.56, 4.57, 34.75], [6.95, 2.49, 34.67], [4.8, 0.01, 34.85], [2.42, 2.1, 34.67], [6.93, 0.06, 33.6], [7.02, 4.58, 56.64], [7.01, 6.64, 55.4], [0.44, 4.58, 55.67], [2.48, 7.06, 55.4], [4.53, 4.58, 55.67], [0.21, 6.86, 54.03], [0.21, 2.3, 54.03], [4.73, 4.58, 52.58], [2.48, 6.86, 52.52], [0.23, 4.58, 52.58], [7.01, 6.84, 52.52], [7.01, 4.57, 51.08], [2.48, 4.57, 51.08], [7.01, 6.85, 49.59], [0.21, 4.58, 49.58], [7.01, 2.3, 49.59], [0.21, 0.02, 49.58], [0.21, 6.85, 48.1], [0.21, 2.3, 48.1], [4.74, 4.58, 46.61], [7.01, 2.3, 46.61], [0.21, 4.58, 46.61], [7.01, 6.85, 46.61], [7.01, 4.57, 45.13], [2.48, 4.57, 45.13], [2.48, 2.3, 43.64], [0.21, 4.58, 43.64], [2.48, 6.85, 43.64], [0.21, 0.02, 43.64], [0.21, 6.85, 42.15], [0.21, 2.3, 42.15], [4.74, 4.58, 40.66], [7.01, 2.3, 40.66], [0.21, 4.58, 40.66], [7.01, 6.85, 40.66], [7.01, 4.57, 39.18], [2.48, 4.57, 39.18], [2.47, 2.29, 37.69], [0.22, 4.58, 37.72], [2.48, 6.87, 37.67], [0.21, 0.02, 37.7], [0.19, 6.86, 36.21], [0.17, 2.3, 36.23], [0.02, 0.03, 34.74], [2.46, 7.01, 34.6], [0.27, 4.59, 34.84], [6.99, 6.68, 34.6], [2.4, 4.53, 33.59]], "relaxed_positions_A": [[4.53, 4.55, 7.37], [9.06, 9.11, 7.36], [2.86, 1.69, 8.25], [7.39, 2.87, 8.26], [6.2, 7.42, 8.26], [1.68, 6.25, 8.26], [4.53, 4.55, 10.85], [9.06, 9.11, 10.85], [5.55, 1.02, 10.76], [3.52, 8.08, 10.76], [8.05, 5.58, 10.76], [1.02, 3.53, 10.76], [6.07, 7.6, 13.4], [1.54, 6.06, 13.4], [2.99, 1.51, 13.4], [7.52, 3.04, 13.4], [4.53, 4.55, 14.33], [9.06, 0.0, 14.33], [0.0, 4.55, 16.16], [4.53, 0.0, 16.16], [7.52, 1.51, 17.1], [2.99, 3.04, 17.1], [1.54, 7.6, 17.1], [6.07, 6.06, 17.1], [0.0, 4.55, 19.7], [4.53, 0.0, 19.7], [1.02, 1.03, 19.7], [8.04, 8.08, 19.7], [3.51, 5.58, 19.7], [5.56, 3.52, 19.7], [1.54, 7.6, 22.3], [6.07, 6.06, 22.3], [7.52, 1.51, 22.3], [2.99, 3.04, 22.3], [9.06, 4.55, 23.24], [4.53, 0.0, 23.24], [4.53, 4.55, 25.07], [0.0, 0.0, 25.07], [2.99, 1.51, 26.01], [7.52, 3.04, 26.01], [6.07, 7.6, 26.01], [1.54, 6.06, 26.01], [4.54, 4.5, 28.52], [9.07, 0.06, 28.53], [5.56, 1.02, 28.63], [3.49, 8.09, 28.63], [8.02, 5.58, 28.63], [1.02, 3.54, 28.63], [6.13, 7.47, 31.12], [1.6, 6.2, 31.12], [3.09, 1.47, 31.4], [7.62, 3.09, 31.4], [4.54, 4.52, 31.9], [0.01, 0.05, 31.9], [2.46, 0.03, 56.64], [2.46, 2.09, 55.4], [4.95, 0.03, 55.67], [6.99, 2.51, 55.4], [9.04, 0.03, 55.67], [4.72, 2.3, 54.03], [4.72, 6.85, 54.03], [0.17, 0.02, 52.58], [6.99, 2.31, 52.53], [4.74, 0.02, 52.58], [2.46, 2.29, 52.53], [2.46, 0.02, 51.08], [6.99, 0.02, 51.08], [2.46, 2.3, 49.59], [4.72, 0.02, 49.59], [2.46, 6.85, 49.59], [4.72, 4.57, 49.59], [4.72, 2.3, 48.1], [4.72, 6.85, 48.1], [0.19, 0.02, 46.62], [2.46, 6.85, 46.61], [4.72, 0.02, 46.62], [2.46, 2.3, 46.61], [2.46, 0.02, 45.13], [6.99, 0.02, 45.13], [6.99, 6.85, 43.64], [4.72, 0.02, 43.64], [6.99, 2.3, 43.64], [4.72, 4.57, 43.64], [4.72, 2.3, 42.16], [4.72, 6.85, 42.16], [0.19, 0.02, 40.67], [2.46, 6.85, 40.66], [4.72, 0.02, 40.67], [2.46, 2.3, 40.66], [2.46, 0.02, 39.18], [6.99, 0.02, 39.18], [7.01, 6.83, 37.66], [4.72, 0.01, 37.73], [6.98, 2.31, 37.69], [4.72, 4.58, 37.71], [4.7, 2.29, 36.26], [4.74, 6.85, 36.22], [4.57, 4.56, 34.74], [6.95, 2.5, 34.72], [4.81, 0.02, 34.84], [2.42, 2.09, 34.72], [6.94, 0.07, 33.65], [6.99, 4.58, 56.64], [6.99, 6.64, 55.4], [0.42, 4.58, 55.67], [2.46, 7.06, 55.4], [4.5, 4.58, 55.67], [0.19, 6.85, 54.03], [0.19, 2.3, 54.03], [4.7, 4.57, 52.58], [2.46, 6.86, 52.53], [0.21, 4.57, 52.58], [6.99, 6.84, 52.53], [6.99, 4.57, 51.08], [2.46, 4.57, 51.08], [6.99, 6.85, 49.59], [0.19, 4.57, 49.59], [6.99, 2.3, 49.59], [0.19, 0.02, 49.59], [0.19, 6.85, 48.1], [0.19, 2.3, 48.1], [4.72, 4.57, 46.62], [6.99, 2.3, 46.61], [0.19, 4.57, 46.62], [6.99, 6.85, 46.61], [6.99, 4.57, 45.13], [2.46, 4.57, 45.13], [2.46, 2.3, 43.64], [0.19, 4.57, 43.64], [2.46, 6.85, 43.64], [0.19, 0.02, 43.64], [0.19, 6.85, 42.16], [0.19, 2.3, 42.16], [4.72, 4.57, 40.67], [6.99, 2.3, 40.66], [0.19, 4.57, 40.67], [6.99, 6.85, 40.66], [6.99, 4.57, 39.18], [2.46, 4.57, 39.18], [2.45, 2.29, 37.69], [0.18, 4.58, 37.73], [2.48, 6.87, 37.66], [0.19, 0.01, 37.71], [0.21, 6.85, 36.22], [0.17, 2.31, 36.26], [0.03, 0.03, 34.74], [2.49, 7.01, 34.62], [0.28, 4.57, 34.84], [7.02, 6.68, 34.62], [2.41, 4.52, 33.65]], "largest_force_eV_per_A": 0.022}, "notes_on_the_results": {"warnings": ["The slab of NbRuSb carries a field, by which its levels are put 0.22 eV higher at the interface than in its middle. The values are less sure for that.", "Alone, the slab of NbRuSb has states deep in its gap, as a face that isn't fully reconstructed does. Its bare levels, the dipole and the work may therefore be far from a real surface's, and so may the line-up where the crystals hardly bond.", "The joined cell has next to no gap in r²SCAN, so the offsets depend on how the states there are filled."]}, "run_times": ["structure search with the learned potential PET-MAD and D3 (150 atoms): 250 s on 16 vCPUs (AMD EPYC).", "r²SCAN+rVV10 potentials and edges of a bulk crystal in our DFT code, 2 runs (3 to 18 atoms): 7 to 13 s each on 16 vCPUs (AMD EPYC, Intel Xeon).", "HSE06 band edges of a bulk crystal in our DFT code, 2 runs (3 to 18 atoms): 9 to 25 s each on 16 vCPUs (AMD EPYC).", "r²SCAN+rVV10 relaxation of a slab in our DFT code, 3 runs (54 to 150 atoms): 44 to 1,050 s each on 16 vCPUs (AMD EPYC, Intel Xeon).", "r²SCAN+rVV10 single point of a slab in our DFT code, 3 runs (54 to 150 atoms): 37 to 399 s each on 16 vCPUs (AMD EPYC, Intel Xeon)."]}